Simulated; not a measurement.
{"material": "F-43m GaP(110) on Pm-3m Ca₃BiN(110)", "family": "junctions of semiconductors and insulators", "design": {"substrate": "Ca3BiN", "film": "GaP", "fit": 1}, "method": "One abrupt interface between two stoichiometric slabs in vacuum, at 0 K, with the film strained to the substrate. Indices are on the axes of each space group's standard setting. Each crystal was relaxed beforehand in r²SCAN+rVV10 in VASP. The learned potential PET-MAD ranked its faces and endings, and with D3 chose the arrangement, and but for magnetic metals and some other magnets set the film's thinning and inner displacements and each slab's far face, which DFT holds as they are. r²SCAN+rVV10 in our DFT code (PAW, 480 eV, dipole correction) relaxed up to 6 Å on each side of the interface, and the same atoms of each slab alone, for up to three pairs of endings. The values are those of the pair with the highest work of separation less the cost of its two cuts, which is the potential's less what the bare slabs gain in DFT. Band edges are those of the unstrained bulk crystals in HSE06, plus any spin–orbit shift, lined up by the atoms' potentials in each slab's middle, and followed to the interface along any field there. The spin–orbit shifts of Ca₃BiN are HSE06's own, on that build. They're how far the whole zone's edges move, against the mean potential, when the coupling is turned on. The spin–orbit shifts of GaP are from r²SCAN in VASP.", "check_against_measurements": {"summary": "The valence offsets were compared with published measurements on 103 pairs, whatever face was measured, and the conduction offsets on 40, many of them derived from measured gaps. They were 0.91 and 0.93 eV off (root mean square). Half of the valence offsets were within 0.38 eV, but 19 missed by over 1 eV, and the worst by 3.9 eV. Sorted afterwards, those with a face that is said to be made neutral by a partly filled plane, or with a warning of a field, did no better than predicting no change, and those with a gap of over 6 eV were about 1.2 eV off. The work and the dipole are unchecked. About a fifth of the library was added after this comparison: most of its magnets, ordered alloys and semimetals, every crystal of over 24 atoms, and those with Pr, Nd or a noble gas.", "properties": {"valence offset": {"bar": "missed, with a mean error in a change of 0.92 eV, against a bar of 0.35 and 1.76 for predicting no change", "least_change_taken_as_resolved": "0.95 eV"}, "conduction offset": {"bar": "missed, with a mean error in a change of 0.70 eV, against a bar of 0.35 and 1.42 for predicting no change", "least_change_taken_as_resolved": "0.95 eV"}}}, "known_limit": "Our DFT code often warns that a k-mesh, which is shifted off Γ, lacks the crystal's symmetry. For 107 bulk crystals with that warning, the HSE06 gaps were within 0.1 eV of VASP's. Its effect on the slabs is untested.", "warnings": ["Nothing tests how far the two crystals would react in time, or whether this interface could be grown. Other faces, endings or oxygen contents can give very different values."], "caution": "Some of these results are doubtful; see the notes after them.", "substrate": {"formula": "Ca3BiN", "space_group": "Pm-3m", "lattice_lengths_A": [4.877, 4.877, 4.877], "face": "(110)", "cells_in_the_ending": 1, "outer_planes_before_relaxing": "Ca, CaBiN at 1.7 Å (the cut goes through a plane of Ca₂, and leaves it partly filled, with Ca)", "on_the_relaxed_bare_face": "each element's outermost atom lies at a depth of 0.0 Å for Ca, 1.3 Å for Bi and 1.4 Å for N", "hse06_gap_eV": 0.6, "r2scan_rvv10_gap_without_spin_orbit_coupling_eV": 0.7, "spin_orbit_coupling_included": true, "bare_ionisation_energy_eV": 1.73, "bare_electron_affinity_eV": 1.13}, "film": {"formula": "GaP", "space_group": "F-43m", "lattice_lengths_A": [5.434, 5.434, 5.434], "face": "(110)", "cells_in_the_ending": 1, "outer_planes_before_relaxing": "GaP, GaP at 1.9 Å", "on_the_relaxed_bare_face": "each element's outermost atom lies at a depth of 0.0 Å for P and 0.6 Å for Ga", "note": "The lattice lengths are the unstrained crystal's, and the bare levels the strained film's.", "hse06_gap_eV": 2.21, "r2scan_rvv10_gap_without_spin_orbit_coupling_eV": 1.79, "spin_orbit_coupling_included": true, "bare_ionisation_energy_eV": 5.84, "bare_electron_affinity_eV": 3.63}, "fit": "3 cells of GaP(110) on 2 of Ca₃BiN(110), with [1-1-2] along [1-10], in 67.3 Å² and 130 atoms; the film is strained by +3.6% and +3.6% in the plane and −1.5% along its normal", "values": {"valence_offset_eV": -2.04, "conduction_offset_eV": -0.44, "work_of_separation_J_per_m2": 0.67, "shortest_distance_across_A": 2.73, "interface_dipole_eV": 2.06, "alignment": "staggered (type II), with the lower conduction edge in GaP and the higher valence edge in Ca₃BiN"}, "standard_errors": {}, "definitions": {"valence_offset_eV": "The film's valence edge less the substrate's.", "conduction_offset_eV": "The film's conduction edge less the substrate's.", "work_of_separation_J_per_m2": "The energy to part the interface into two relaxed slabs, with the film still strained.", "shortest_distance_across_A": "The shortest distance between an atom of the substrate and one of the film.", "interface_dipole_eV": "How far joining raises the film's levels against the substrate's, from where a common vacuum level puts them."}, "search": ["the learned potential PET-MAD, with D3's dispersion, relaxed 32 placings, and has a work of separation of 0.82 J/m² for this one", "Ca₃BiN ends, before relaxing and in one cell of its face, in Ca, CaBiN at 1.7 Å (the cut goes through a plane of Ca₂, and leaves it partly filled, with Ca)", "GaP ends, before relaxing and in one cell of its face, in GaP, GaP at 1.9 Å"], "other_endings": [], "bonding": "shortest distance across 2.73 Å (P–Ca, the film's atom first); contacts within 1.17 times their covalent radii and 0.7 Å of both atoms' shortest: P–Ca 4.5 per nm² at 2.73–3.28 Å, Ga–Bi 1.5 per nm² at 2.94 Å, Ga–Ca 3.0 per nm² at 3.09–3.38 Å", "structure": {"cell_A": [[0.0, 6.897, 0.0], [-9.754, 0.0, 0.0], [0.0, 0.0, 56.0]], "symbols": "Ca Ca Bi N Ca Ca Ca Bi N Ca Ca Ca Bi N Ca Ca Ca Bi N Ca Ca Ca Bi N Ca Ca Ca Bi N Ca Ca Ca Bi N Ca Ca Ca Bi N Ca Ca Ca Bi N Ca Ca Ca Bi N Ca Ca Ca Bi N Ca Ca Ca Bi N Ca Ca Ca Bi N Ca Ca Ca Bi N Ca Ga P Ga P Ga P Ga P Ga P Ga P Ga P Ga P Ga P Ga P Ga P Ga P Ga P Ga P Ga P Ga P Ga P Ga P Ga P Ga P Ga P Ga P Ga P Ga P Ga P Ga P Ga P Ga P Ga P Ga P", "substrate_atoms": 70, "positions_from_the_learned_potential_A": [[-2.44, 5.34, 6.74], [-4.88, 3.28, 8.06], [-4.88, 6.81, 8.09], [-2.44, 3.6, 8.1], [-2.44, 1.62, 9.62], [-2.44, 5.09, 9.93], [-4.88, 0.01, 11.51], [-4.88, 3.4, 11.53], [-2.44, 0.01, 11.53], [-2.44, 5.17, 13.22], [-2.44, 1.72, 13.22], [-4.88, 3.45, 14.94], [-4.88, 0.0, 14.94], [-2.44, 3.45, 14.94], [-2.44, 1.72, 16.67], [-2.44, 5.17, 16.67], [-4.88, 0.0, 18.39], [-4.88, 3.45, 18.39], [-2.44, 0.0, 18.39], [-2.44, 5.17, 20.11], [-2.44, 1.72, 20.11], [-4.88, 3.45, 21.84], [-4.88, 0.0, 21.84], [-2.44, 3.45, 21.84], [-2.44, 1.72, 23.56], [-2.44, 5.17, 23.56], [-4.87, 0.01, 25.27], [-4.88, 3.4, 25.26], [-2.47, 0.01, 25.22], [-2.43, 5.1, 26.92], [-2.45, 1.68, 27.16], [-4.87, 3.22, 29.01], [-4.79, 6.75, 28.82], [-2.43, 3.56, 28.64], [-2.37, 5.15, 30.23], [-7.32, 5.34, 6.74], [-9.75, 3.28, 8.06], [-0.0, 6.81, 8.09], [-7.32, 3.6, 8.1], [-7.31, 1.62, 9.62], [-7.31, 5.09, 9.93], [-9.75, 0.01, 11.51], [-0.0, 3.4, 11.53], [-7.32, 0.01, 11.53], [-7.32, 5.17, 13.22], [-7.32, 1.72, 13.22], [0.0, 3.45, 14.94], [0.0, 0.0, 14.94], [-7.32, 3.45, 14.94], [-7.32, 1.72, 16.67], [-7.32, 5.17, 16.67], [0.0, 0.0, 18.39], [0.0, 3.45, 18.39], [-7.32, 0.0, 18.39], [-7.32, 5.17, 20.11], [-7.32, 1.72, 20.11], [0.0, 3.45, 21.84], [0.0, 0.0, 21.84], [-7.32, 3.45, 21.84], [-7.32, 1.72, 23.56], [-7.32, 5.17, 23.56], [-0.01, 0.03, 25.29], [-0.01, 3.41, 25.2], [-7.29, 6.89, 25.25], [-7.33, 5.0, 26.8], [-7.32, 1.61, 27.2], [-0.0, 3.23, 28.89], [-0.11, 6.88, 28.56], [-7.33, 3.55, 28.61], [-7.47, 5.45, 29.84], [-4.75, 3.54, 48.69], [-3.77, 5.6, 49.26], [-4.53, 6.68, 47.28], [-3.69, 2.05, 47.23], [-4.53, 3.24, 45.32], [-3.71, 5.52, 45.34], [-4.52, 6.68, 43.44], [-3.69, 2.06, 43.45], [-4.52, 3.23, 41.55], [-3.69, 5.51, 41.55], [-4.52, 6.68, 39.66], [-3.69, 2.06, 39.66], [-4.52, 3.23, 37.77], [-3.69, 5.51, 37.77], [-4.49, 6.68, 35.83], [-3.69, 2.08, 35.86], [-4.44, 3.26, 33.95], [-3.71, 5.57, 33.78], [-4.72, 0.03, 31.93], [-3.76, 2.27, 31.92], [-8.0, 1.24, 48.69], [-7.02, 3.31, 49.26], [-7.78, 4.38, 47.28], [-6.94, 6.65, 47.23], [-7.78, 0.94, 45.32], [-6.96, 3.22, 45.34], [-7.77, 4.38, 43.44], [-6.94, 6.66, 43.45], [-7.77, 0.93, 41.55], [-6.94, 3.21, 41.55], [-7.77, 4.38, 39.66], [-6.94, 6.66, 39.66], [-7.77, 0.93, 37.77], [-6.94, 3.21, 37.77], [-7.79, 4.4, 35.95], [-6.93, 6.64, 35.93], [-7.82, 0.94, 34.12], [-6.86, 3.12, 34.13], [-7.9, 4.61, 32.79], [-7.09, 6.73, 32.22], [-1.5, 5.84, 48.69], [-0.52, 1.01, 49.26], [-1.27, 2.09, 47.28], [-0.44, 4.35, 47.23], [-1.28, 5.54, 45.32], [-0.45, 0.93, 45.34], [-1.27, 2.08, 43.44], [-0.44, 4.36, 43.45], [-1.27, 5.53, 41.55], [-0.44, 0.91, 41.55], [-1.27, 2.08, 39.66], [-0.44, 4.36, 39.66], [-1.27, 5.53, 37.77], [-0.44, 0.91, 37.77], [-1.29, 2.08, 35.92], [-0.46, 4.35, 35.86], [-1.31, 5.49, 33.96], [-0.47, 0.85, 34.01], [-1.47, 2.22, 32.43], [-0.33, 4.26, 32.04]], "relaxed_positions_A": [[-2.44, 5.34, 6.74], [-4.88, 3.28, 8.06], [-4.88, 6.81, 8.09], [-2.44, 3.6, 8.1], [-2.44, 1.62, 9.62], [-2.44, 5.09, 9.93], [-4.88, 0.01, 11.51], [-4.88, 3.4, 11.53], [-2.44, 0.01, 11.53], [-2.44, 5.17, 13.22], [-2.44, 1.72, 13.22], [-4.88, 3.45, 14.94], [-4.88, 0.0, 14.94], [-2.44, 3.45, 14.94], [-2.44, 1.72, 16.67], [-2.44, 5.17, 16.67], [-4.88, 0.0, 18.39], [-4.88, 3.45, 18.39], [-2.44, 0.0, 18.39], [-2.44, 5.17, 20.11], [-2.44, 1.72, 20.11], [-4.88, 3.45, 21.84], [-4.88, 0.0, 21.84], [-2.44, 3.45, 21.84], [-2.44, 1.72, 23.56], [-2.44, 5.17, 23.56], [-4.87, 0.01, 25.22], [-4.87, 3.39, 25.31], [-2.48, 0.0, 25.27], [-2.43, 5.1, 26.94], [-2.46, 1.68, 27.14], [-4.88, 3.25, 28.98], [-4.78, 6.76, 28.89], [-2.43, 3.56, 28.65], [-2.37, 5.1, 30.24], [-7.32, 5.34, 6.74], [-9.75, 3.28, 8.06], [-0.0, 6.81, 8.09], [-7.32, 3.6, 8.1], [-7.31, 1.62, 9.62], [-7.31, 5.09, 9.93], [-9.75, 0.01, 11.51], [-0.0, 3.4, 11.53], [-7.32, 0.01, 11.53], [-7.32, 5.17, 13.22], [-7.32, 1.72, 13.22], [0.0, 3.45, 14.94], [0.0, 0.0, 14.94], [-7.32, 3.45, 14.94], [-7.32, 1.72, 16.67], [-7.32, 5.17, 16.67], [0.0, 0.0, 18.39], [0.0, 3.45, 18.39], [-7.32, 0.0, 18.39], [-7.32, 5.17, 20.11], [-7.32, 1.72, 20.11], [0.0, 3.45, 21.84], [0.0, 0.0, 21.84], [-7.32, 3.45, 21.84], [-7.32, 1.72, 23.56], [-7.32, 5.17, 23.56], [-0.02, 0.02, 25.3], [-0.01, 3.42, 25.26], [-7.29, 6.88, 25.31], [-7.34, 4.98, 26.8], [-7.34, 1.61, 27.19], [-0.02, 3.24, 28.86], [-0.15, 6.89, 28.63], [-7.33, 3.57, 28.64], [-7.5, 5.49, 29.83], [-4.72, 3.54, 48.7], [-3.75, 5.6, 49.27], [-4.5, 6.68, 47.29], [-3.67, 2.05, 47.23], [-4.51, 3.24, 45.32], [-3.68, 5.52, 45.35], [-4.5, 6.68, 43.45], [-3.67, 2.06, 43.45], [-4.5, 3.23, 41.56], [-3.67, 5.5, 41.56], [-4.5, 6.68, 39.67], [-3.67, 2.06, 39.67], [-4.5, 3.23, 37.78], [-3.67, 5.5, 37.78], [-4.47, 6.68, 35.81], [-3.67, 2.08, 35.87], [-4.41, 3.28, 33.94], [-3.7, 5.59, 33.79], [-4.7, 0.07, 31.83], [-3.73, 2.3, 31.91], [-7.98, 1.24, 48.7], [-7.0, 3.3, 49.27], [-7.76, 4.38, 47.29], [-6.92, 6.65, 47.23], [-7.76, 0.94, 45.32], [-6.93, 3.22, 45.35], [-7.75, 4.38, 43.45], [-6.92, 6.65, 43.45], [-7.75, 0.93, 41.56], [-6.92, 3.21, 41.56], [-7.75, 4.38, 39.67], [-6.92, 6.65, 39.67], [-7.75, 0.93, 37.78], [-6.92, 3.21, 37.78], [-7.76, 4.39, 35.94], [-6.91, 6.65, 35.93], [-7.81, 0.92, 34.1], [-6.83, 3.11, 34.13], [-7.85, 4.6, 32.76], [-7.05, 6.73, 32.22], [-1.47, 5.84, 48.7], [-0.49, 1.01, 49.27], [-1.25, 2.08, 47.29], [-0.42, 4.35, 47.23], [-1.26, 5.54, 45.32], [-0.43, 0.92, 45.35], [-1.25, 2.08, 43.45], [-0.42, 4.36, 43.45], [-1.25, 5.53, 41.56], [-0.42, 0.91, 41.56], [-1.25, 2.08, 39.67], [-0.42, 4.36, 39.67], [-1.25, 5.53, 37.78], [-0.42, 0.91, 37.78], [-1.28, 2.07, 35.9], [-0.44, 4.35, 35.87], [-1.3, 5.48, 33.94], [-0.46, 0.85, 34.01], [-1.43, 2.21, 32.37], [-0.31, 4.27, 32.06]], "largest_force_eV_per_A": 0.039}, "notes_on_the_results": {"warnings": ["Ca₃BiN's bare levels, and so the dipole, are those of its partly filled plane, and may be far from a real surface's. So may the line-up, where the crystals hardly bond.", "The comparison with measurements had no search of the whole zone, and took every spin–orbit shift from r²SCAN, so it doesn't test how the edges of Ca₃BiN are found here."]}, "run_times": ["structure search with the learned potential PET-MAD and D3 (130 atoms): 210 s on 16 vCPUs (Intel Xeon).", "r²SCAN+rVV10 potentials and edges of a bulk crystal in our DFT code, 2 runs (2 to 5 atoms): 3 to 5 s each on 16 vCPUs (AMD EPYC).", "HSE06 band edges of a bulk crystal in our DFT code, 2 runs (2 to 5 atoms): 7 to 8 s each on 16 vCPUs (AMD EPYC, Intel Xeon).", "r²SCAN+rVV10 relaxation of a slab in our DFT code, 3 runs (60 to 130 atoms): 31 to 296 s each on 16 vCPUs (AMD EPYC, Intel Xeon).", "r²SCAN+rVV10 single point of a slab in our DFT code, 3 runs (60 to 130 atoms): 19 to 197 s each on 16 vCPUs (AMD EPYC, Intel Xeon).", "HSE06 band edges of Ca₃BiN, at listed points and over the zone, in our DFT code (5 atoms): 8 s on 16 vCPUs (AMD EPYC).", "HSE06 band edges of Ca₃BiN over the zone, without and with spin–orbit coupling, each started from r²SCAN, in our DFT code (5 atoms): 58 s on 16 vCPUs (Intel Xeon).", "HSE06 band edges of GaP, at listed points and over the zone, in our DFT code (2 atoms): 10 s on 16 vCPUs (AMD EPYC)."]}